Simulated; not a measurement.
{"formula": "Mg4B6O12Se", "space_group": "I-43m", "property": "lattice thermal conductivity", "of": {"temperature_K": 600}, "method": {"name": "the phonons' Boltzmann equation with three-phonon, four-phonon and isotope scattering, and wave-like tunnelling between branches, on forces from r²SCAN", "program": "The DFT code, phono3py 4.13 and FourPhonon 1.3, with our own scripts for the force constants", "known_error": "In our test of r²SCAN near 300 K on 44 crystals that are bonded in three dimensions, it lay typically 13% above single crystals' measured values and 50% above polycrystals', and one in ten was off by a factor of 2."}, "notes": ["The crystal is taken as perfectly ordered, and any mixing of its elements on one kind of site, as in a solid solution, would usually lower the conductivity, and greatly if their masses differ widely.", "The conductivity is a mean over directions, for the perfect lattice as it is at 0 K, whether or not that survives to this temperature.", "The force constants were fitted to the forces in 48 randomly displaced supercells, with Born charges found by perturbation theory with r²SCAN.", "The strongest bonds set the cubic forces' share, which says little of a loosely held atom.", "The carriers' medians are weighted by the heat that each mode carries, and that of the free path needn't be the product of the other two. These medians follow whichever modes still carry the heat, so more scattering can raise them.", "Branches are counted from the lowest at each wavevector.", "The phonons' mesh has 343 wavevectors, and a listed mode's share of the heat is that of all its equivalent wavevectors together. The modes nearest Γ also stand for the longer waves that the mesh misses, so their shares, and those of the lowest frequencies, depend on the mesh.", "Tunnelling between branches is in the conductivity, and is left out of the shares of the heat and of the medians.", "Wavevectors q are in the reciprocal axes of the conventional cell.", "The remaining notes are on the crystal's structure and ground state.", "The gap in r²SCAN is typically 20 to 30% too narrow, by our tests."], "structure": {"cell": {"a": 7.729}, "sites": [["Mg", "8c", 0.1868, 0.1868, 0.1868], ["B", "12d", 0.25, 0.5, 0], ["O", "24g", 0.1461, 0.1461, 0.4339], ["Se", "2a", 0, 0, 0]], "relaxed_in": "r²SCAN", "starting_structure": "a guess, made by putting other elements into another crystal's structure, and relaxing or resizing it with learned potentials"}, "values": {"conductivity_W_per_m_K": 6.9, "isotopically_pure_conductivity_W_per_m_K": 7.0, "conductivity_in_100_nm_grains_W_per_m_K": 5.0, "frequency_below_which_heat_is_carried_in_100_nm_grains_cm-1": {"50%": 129, "90%": 612}, "percent_of_heat_by_the_lowest_three_branches_in_100_nm_grains": 48, "lattice_thermal_diffusivity_mm2_per_s": 2.0, "isochoric_heat_capacity_MJ_per_m3_K": 3.42, "heat_carriers": {"median_free_path_nm": 42, "median_speed_km_per_s": 4.0, "median_lifetime_ps": 8.7, "percent_of_heat_capacity_that_carries_half_the_heat": 0.46}, "frequency_below_which_heat_is_carried_cm-1": {"50%": 79, "90%": 515}, "percent_of_heat_by_frequency_cm-1": {"0 to 100": 59, "100 to 200": 16, "200 to 300": 10, "300 to 400": 2, "400 to 500": 2, "500 to 600": 4, "600 to 700": 3, "over 700": 4}, "percent_of_heat_by_branch": {"1": 29, "2": 19, "3": 17, "4": 2, "5": 2, "6": 2, "7 to 69": 30}, "modes_that_carry_the_most_heat": [{"branch": 1, "at": "q = (1/7, 1/7, 0)", "equivalent_wavevectors": 12, "frequency_cm-1": 40, "speed_km_per_s": 4.4, "lifetime_ps": 46, "percent_of_heat": 17.1}, {"branch": 3, "at": "q = (1/7, 1/7, 0)", "equivalent_wavevectors": 12, "frequency_cm-1": 80, "speed_km_per_s": 8.2, "lifetime_ps": 9.8, "percent_of_heat": 12.5}, {"branch": 2, "at": "q = (1/7, 1/7, 0)", "equivalent_wavevectors": 12, "frequency_cm-1": 45, "speed_km_per_s": 4.8, "lifetime_ps": 20, "percent_of_heat": 8.6}, {"branch": 1, "at": "q = (2/7, 1/7, 1/7)", "equivalent_wavevectors": 24, "frequency_cm-1": 69, "speed_km_per_s": 3.8, "lifetime_ps": 13, "percent_of_heat": 5.3}, {"branch": 2, "at": "q = (2/7, 1/7, 1/7)", "equivalent_wavevectors": 24, "frequency_cm-1": 71, "speed_km_per_s": 4.0, "lifetime_ps": 8.5, "percent_of_heat": 3.8}, {"branch": 3, "at": "q = (2/7, 0, 0)", "equivalent_wavevectors": 6, "frequency_cm-1": 107, "speed_km_per_s": 6.3, "lifetime_ps": 8.8, "percent_of_heat": 2.8}, {"branch": 1, "at": "q = (2/7, 2/7, 0)", "equivalent_wavevectors": 12, "frequency_cm-1": 76, "speed_km_per_s": 3.7, "lifetime_ps": 12, "percent_of_heat": 2.2}, {"branch": 2, "at": "q = (3/7, 1/7, 0)", "equivalent_wavevectors": 24, "frequency_cm-1": 88, "speed_km_per_s": 3.1, "lifetime_ps": 7.0, "percent_of_heat": 1.7}], "heat_capacity_weighted_anharmonic_linewidth_percent_of_frequency": 2.5, "cubic_forces_at_classical_thermal_displacements_percent_of_harmonic": 16, "four_phonon_percent_of_heat_carrying_phonons_scattering": 7, "tunnelling_percent_of_conductivity": 14}, "ground_state": {"method": "r²SCAN", "program": "dft", "energy_above_hull_meV_per_atom": 0, "magnetic_order": "none"}, "notes_on_the_results": {"notes": ["The conductivity would be 7% higher without four-phonon scattering, and unchanged in the relaxation-time approximation.", "Our own correction for the longest sound waves, which phono3py's mesh samples poorly, gives 16% of the conductivity.", "The grains' walls are taken to scatter every phonon. The conductivity in grains includes 0.96 W/(m K) of tunnelling, which was calculated again with the walls' scattering added to the modes' widths.", "Tunnelling isn't calculated again for the mean values without four-phonon scattering and with one isotope of each element, but is held at 0.96 W/(m K).", "By the fitted force constants, the lowest optical mode at Γ is 136 cm⁻¹, with 48% of its kinetic energy on Se, 26% on O and 23% on Mg; and the lowest mode of the waves that double the cell, at N, is 82 cm⁻¹, with 56% of its kinetic energy on Se, 21% on Mg and 19% on O. A mode can be low because its atoms are heavy, so these shares needn't show which atom is held most loosely.", "A separate calculation of its harmonic spectrum, by frozen waves, found no imaginary mode at its own wavevectors."]}, "run_times": {"this_property": ["Drawing of randomly displaced supercells: 2 s on 4 vCPUs (AMD EPYC).", "r²SCAN single point, 44 runs: from 6 s (115 atoms, 2 k-points) to 18 s (115 atoms, 9 k-points) on 16 vCPUs, summing to 7.5 min.", "r²SCAN single point, 8 runs: from 11 s (92 atoms, 2 k-points) to 15 s (69 atoms, 4 k-points) on 4 vCPUs (AMD EPYC), summing to 1.7 min.", "r²SCAN DFPT permittivity and Born charges with their ground state (23 atoms, 4×4×4 k-mesh, further k-points of its own for the field's response): 9 s on 16 vCPUs (AMD EPYC).", "phono3py and FourPhonon, phonon Boltzmann transport with three-phonon scattering and randomly sampled four-phonon processes, after a fit of force constants to given forces (23 atoms, 343 three-phonon q-points): 1.9 min on 16 vCPUs (AMD EPYC).", "Together these used 2.7 vCPU-hours."]}}